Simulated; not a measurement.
{"formula": "Rb2PaPo3", "space_group": "C2/m", "property": "effective masses", "method": {"name": "r²SCAN+rVV10 without spin–orbit coupling or phonons, as the bare bands' conductivity masses, averaged over each edge's carriers at 300 K", "program": "The DFT code and BoltzTraP2 26.3.1"}, "notes": ["A carrier's mass is the harmonic mean over directions.", "The distance to the next band is the least at one k-point, among the states within 0.1 eV of the edge.", "The moments are held in their order, which a real crystal may have lost at 300 K. Another order, even of nearly the same energy, can halve or double a heavy mass.", "Values are capped at 50 mₑ. A heavier mass is only rough, and the interpolation's noise can make it far too light.", "In reality an actinide's 5f bands are much changed by spin–orbit coupling and by correlation, which are left out, so the figures for any edge that is made of them are only a rough guide.", "Coordinates of k are in the reciprocal axes of the conventional cell.", "The remaining notes are on the crystal's structure and ground state.", "Nearly all the compounds of Po from which the hull is built are copies of like elements' compounds, so a missing competing phase is likelier than usual.", "Few compounds of Pa have been made, so a missing competing phase is likelier than usual.", "A partly filled 5f shell has several states in r²SCAN, and a calculation can end in one that is up to 0.1 eV per atom above the lowest, with another gap and another ranking of the magnetic orders.", "With moments on an open 5f shell, the gap in r²SCAN+rVV10 was typically one to two thirds of HSE06's in our tests, both without spin–orbit coupling, which may narrow them.", "With spin–orbit coupling a gap in r²SCAN+rVV10 is usually too narrow, so it needn't be nearer the real one than the gap without.", "r²SCAN+rVV10 can choose the wrong magnetic order, or give one to a crystal that really has none."], "caution": "Some of these results are doubtful; see the notes after them.", "structure": {"cell": {"a": 8.378, "b": 14.491, "c": 8.991, "beta": 108.21}, "sites": [["Rb", "2a", 0, 0, 0], ["Rb", "2d", 0, 0.5, 0.5], ["Rb", "4g", 0, 0.3481, 0], ["Pa", "4h", 0, 0.1685, 0.5], ["Po", "4i", 0.1995, 0, 0.7063], ["Po", "8j", 0.2417, 0.1858, 0.2865]], "relaxed_in": "r²SCAN+rVV10", "starting_structure": "a guess, made by putting other elements into another crystal's structure, with its cell estimated from like compounds, by learned potentials and a fit to DFT's volumes"}, "values": {"electron_mass_mₑ": 22, "electron_masses_by_direction_mₑ": {"at 6° from a": 15, "along b": 23, "at 6° from the normal to the ab plane": 38}, "electron_density_of_states_mass_mₑ": 14, "effective_density_of_conduction_states_at_300_K_per_cm3": 1.4e+21, "conduction_bottom_at": "zone-boundary point k = (0.5, 0.5, −0.5)", "distance_to_the_next_conduction_band_of_its_spin_eV": 0.01, "hole_mass_mₑ": "over 50", "hole_masses_by_direction_mₑ": {"along b": "over 50", "at 2° from a": "over 50", "at 2° from the normal to the ab plane": "over 50"}, "hole_density_of_states_mass_mₑ": 27, "effective_density_of_valence_states_at_300_K_per_cm3": 3.5e+21, "valence_top_at": "zone-boundary point k = (0, 1, 0)", "distance_to_the_next_valence_band_of_its_spin_eV": 0.88}, "ground_state": {"method": "r²SCAN+rVV10", "program": "dft", "energy_above_hull_meV_per_atom": 0, "magnetic_order": "antiferromagnetic", "kind_of_order_is_decided_in_this_method": false}, "notes_on_the_results": {"notes": ["The valence band comes within 0.02 eV of its top at the zone-boundary point k = (0.5, 0.5, −0.5) too.", "Holes, whose edge lies at the zone-boundary point k = (0, 1, 0): 2000 mₑ along b, 3100 at 2° from a and 16000 at 2° from the normal to the ab plane, with a harmonic mean of 3400. Their band comes within 0.02 eV of that edge at the zone-boundary point k = (0.5, 0.5, −0.5), where the gap counts as direct. Their density-of-states mass, with all bands and valleys, is 26.9 mₑ. At the edge's own wavevector, the next band of its spin lies 0.90 eV lower. Among the states within 0.1 eV of the edge, that vertical distance falls to about 0.88 eV.", "HSE06 puts the conduction bottom at zone-boundary point k = (0, 1, 0), so the electrons' masses may differ from these.", "HSE06 puts the valence top at Γ, so the holes' masses may differ from these.", "The gap of these bands, 0.96 eV, is well under HSE06's, 2.44, so their edges may be other states than the real ones, or have other shapes.", "The remaining notes are on the crystal's structure and ground state.", "The ground state's moments on protactinium are the spins alone, without the orbital moments that spin–orbit coupling brings. The real moments on protactinium, and their order, may be quite different, or they may vanish.", "Its orders lie further apart than couplings of spins could put them, mostly by their fillings of the 5f orbitals, so the order is in doubt."], "on_the_method": {"known_error": "We have no test on magnets or on bands as narrow as its electrons' and holes', whose masses depend strongly on the functional, and whose real carriers often hop as small polarons."}}, "run_times": {"this_property": ["r²SCAN+rVV10 single point with band energies, 6 runs (12 atoms, 84 k-points, spin-polarised): from 2.6 min (bands at 1 k-point) to 10 min (bands at 320 k-points) on 16 vCPUs (Intel Xeon), summing to 33 min.", "BoltzTraP2, band interpolation and Boltzmann transport (12 atoms, 10 bands, 163 irreducible k-points): 4 s on 4 vCPUs (AMD EPYC).", "Together these used 8.8 vCPU-hours."]}}